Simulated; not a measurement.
{"formula": "Ca3YB24", "space_group": "Cmmm", "property": "orbital make-up of the electronic states", "method": {"name": "r²SCAN, with Löwdin's projections of the states", "program": "our DFT code", "known_error": "In our tests on 61 crystals, our DFT code and VASP agreed within 0.05 eV on a centre and 1 point on a share nine times in ten, but another choice of orbitals often changes a share by 10 to 60% of itself, and typically moves a centre by 0.1 eV, or by 0.3 for an early metal's d and 0.7 for a metal's p."}, "notes": ["Our DFT code projects the states on free atoms' orbitals, made orthogonal by Löwdin's method, and our own script averages over energy, so counts and shares are approximate.", "A shell's centre is the mean energy of the middle 80% of its filled states, over all its element's atoms, and its marks are the means around their 10% and 90% points. Its count includes its share of the bonds, so a formally empty shell has one too.", "Energies are from the Fermi level, and states are counted down to −17 eV. A shell may have gaps between its marks, so its centre is a mean and needn't be a level. Weight in a distant band can pull a mark far out, and the centre too.", "Densities of states are of both spins, and are converged to about 5%, except beside narrow peaks and in dips. Those at the Fermi level are averaged over about 0.1 eV, so beside a steep edge they take in its tail.", "The rest of the states lies in shells that aren't named, such as most elements' outer s, or in no orbital, as between the atoms. Most metals' empty p shells aren't projected on, so their neighbours' counts and shares take in part of that weight.", "The empty d shell of Ca is projected on for the shares, and not for the counts.", "The d shells of Ca and Y are wide enough to take in part of the neighbours' states, so their weight in the filled states and at the Fermi level can be too high."], "structure": {"cell": {"a": 8.241, "b": 11.648, "c": 5.831}, "sites": [["Ca", "2a", 0, 0, 0], ["Ca", "4j", 0, 0.2489, 0.5], ["Y", "2b", 0.5, 0, 0], ["B", "4h", 0.1009, 0, 0.5], ["B", "4h", 0.3999, 0, 0.5], ["B", "8p", 0.1005, 0.2493, 0], ["B", "16r", 0.2494, 0.3247, 0.1496], ["B", "16r", 0.2492, 0.4251, 0.3507]], "relaxed_in": "r²SCAN", "starting_structure": "a guess, made by putting other elements into another crystal's structure, and relaxing or resizing it with learned potentials"}, "values": {"filled_shells": {"Y 4d": {"electrons_per_atom": 1.5, "centre_eV": -4.6, "lower_mark_eV": -9.8, "upper_mark_eV": -0.5}, "B 2p": {"electrons_per_atom": 2.5, "centre_eV": -5.44, "lower_mark_eV": -11.6, "upper_mark_eV": -2.3}}, "states_at_the_fermi_level_per_eV_per_atom": 0.051, "mean_states_per_eV_per_atom_in_ranges_from_the_fermi_level": {"−1.5 to 0 eV": 0.053, "−0.3 to 0 eV": 0.047, "0 to 0.3 eV": 0.059, "0 to 1.5 eV": 0.091}, "shares_at_the_fermi_level_percent": {"B 2p": 50, "Y 4d": 26, "Ca 3d": 21, "the rest": 3}, "states_at_the_fermi_level_per_eV_per_atom_of_its_element": {"Ca 3d": 0.1, "Y 4d": 0.38, "B 2p": 0.03}}, "ground_state": {"method": "r²SCAN", "program": "our DFT code", "energy_above_hull_meV_per_atom": 0, "magnetic_order": "none"}, "notes_on_the_results": {"notes": ["Within 1.5 eV of the Fermi level the density of states, per eV and atom and averaged over about 0.1 eV, is highest (0.12) at the upper end of that range. Within 1.5 eV of the Fermi level it is lowest (0.028) at −0.90 eV."]}, "run_times": {"this_property": ["Our DFT code, r²SCAN single point with density of states, 2 runs (28 atoms, 6×6×6 k-mesh, 1,100-point k-mesh for the density of states): 38 to 43 s each on 16 vCPUs (AMD EPYC).", "Of these, the runs added for the analysis of the shells (methods run: r²SCAN) used 10 vCPU-minutes.", "Of these, the runs added for the analysis of the Fermi level (methods run: r²SCAN) used 11 vCPU-minutes.", "A calculation may also rest on runs that weren't added for it."]}}